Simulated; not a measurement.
{"material": "Pm-3m LuMg(110) on P6₃mc ZnO(11-20)", "family": "metals on semiconductors and insulators", "design": {"substrate": "ZnO", "film": "LuMg", "fit": 1}, "method": "One abrupt interface between two stoichiometric slabs in vacuum, at 0 K, with the film strained to the substrate. The bulk runs that line the slabs up are on that build too, but HSE06's edges are from an earlier one, and keep the places that they have there against the middle of r²SCAN+rVV10's gap. Indices are on the axes of each space group's standard setting. Each crystal was relaxed beforehand in r²SCAN+rVV10 in VASP. The learned potential PET-MAD ranked its faces and endings, and with D3 chose the arrangement, and but for magnetic metals and some other magnets set the film's thinning and inner displacements and each slab's far face, which DFT holds as they are. On earlier builds of our DFT code (PAW, 480 eV, dipole correction), r²SCAN+rVV10 first relaxed up to 6 Å on each side of the interface, and the same atoms of each slab alone, for up to three pairs of endings. The values are those of the pair with the highest work of separation less the cost of its two cuts, which is the potential's. Band edges are those of the unstrained bulk crystals in HSE06, plus any spin–orbit shift, lined up by the atoms' potentials in each slab's middle, and followed to the interface along any field there. The spin–orbit shifts of ZnO are from r²SCAN in VASP.", "check_against_measurements": {"summary": "The barriers were compared with published measurements on 249 pairs, whatever face was measured and with a pair's two barriers related by its measured gap, and were 0.45 eV off for electrons and 0.53 for holes (root mean square), with the largest misses on wide gaps. Their differences between two substrates under one metal beat predicting none, though for electrons only narrowly without the gaps of over 5 eV, but those between two metals on one substrate didn't: they were 0.44 eV off against 0.38, though 70% of those measured at 0.2 eV or more had the right sign. The works were compared with those of 62 pairs, mostly from liquid drops on ceramics or glass and then raised by 28% (the median by which the solid metals' calculated surface energies exceed their liquids' measured surface tensions), and were 0.76 J/m² too high on average, most of all on nitrides, SiC and diamond, and their differences were worse than predicting none (1.04 against 0.54 J/m²). The dipole is unchecked. Where two metals' barriers were calculated to differ by 0.65 eV or more, the measured difference was typically a third of that, so a ranking of metals is the calculation's, and may not hold in real contacts. The 25 electron barriers that were calculated at 0.6 eV or less, with 1.5 eV or more for holes, were 0.5 eV too low on average. About a fifth of the library was added after this comparison: most of its magnets, ordered alloys and semimetals, every crystal of over 24 atoms, and those with Pr, Nd or a noble gas. Eleven electron barriers with those metals, seven of them Cr's, were then 0.77 eV off, or 0.43 without Cr on BN, which was 2.2 eV too low. Three more were stopped unfinished.", "properties": {"electron barrier": {"bar": "missed, with an error in a change of substrate of 0.63 eV, against a bar of 0.40 and 1.31 for predicting no change", "least_change_taken_as_resolved": "0.65 eV"}, "hole barrier": {"bar": "missed, with an error in a change of substrate of 0.80 eV, against a bar of 0.40 and 1.71 for predicting no change", "least_change_taken_as_resolved": "0.8 eV"}}, "failed": {"a barrier's change between two metals on one substrate": "an error of 0.44 eV, against a bar of 0.40 and 0.38 for predicting no change", "work of separation": "an error in a change of 1.04 J/m², against a bar of 0.45 and 0.54 for predicting no change"}}, "known_limit": "Against measurements of liquid metals on crystals with a gap, this method's works of separation did worse than predicting no change. They are those of ideal, clean faces, and can be many times the measured ones, above all on diamond, SiC and nitrides.", "warnings": ["Nothing tests how far the two crystals would react in time, or whether this interface could be grown. Other faces, endings or oxygen contents can give very different values."], "caution": "Some of these results are doubtful; see the notes after them.", "substrate": {"formula": "ZnO", "space_group": "P6_3mc", "lattice_lengths_A": [3.232, 3.232, 5.202], "face": "(11-20)", "cells_in_the_ending": 1, "outer_planes_before_relaxing": "Zn₂O₂, Zn₂O₂ at 1.6 Å", "on_the_relaxed_bare_face": "each element's outermost atom lies at a depth of 0.0 Å for O and 0.2 Å for Zn", "hse06_gap_eV": 2.52, "r2scan_rvv10_gap_without_spin_orbit_coupling_eV": 1.21, "spin_orbit_coupling_included": true, "bare_ionisation_energy_eV": 7.12, "bare_electron_affinity_eV": 4.6}, "film": {"formula": "LuMg", "space_group": "Pm-3m", "lattice_lengths_A": [3.71, 3.71, 3.71], "face": "(110)", "cells_in_the_ending": 1, "outer_planes_before_relaxing": "LuMg, LuMg at 2.6 Å", "on_the_relaxed_bare_face": "each element's outermost atom lies at a depth of 0.0 Å for Mg and 0.3 Å for Lu", "note": "The lattice lengths are the unstrained crystal's, and the bare levels the strained film's.", "bare_work_function_eV": 3.94}, "fit": "3 cells of LuMg(110) on 2 of ZnO(11-20), with [1-10] along [0001], in 58.2 Å² and 142 atoms; the film is strained by +0.6% and −0.9% in the plane and +0.0% along its normal", "values": {"electron_barrier_eV": -0.07, "hole_barrier_eV": 2.59, "work_of_separation_J_per_m2": 3.19, "shortest_distance_across_A": 1.99, "interface_dipole_eV": -0.59}, "standard_errors": {"electron_barrier_eV": 0.2, "hole_barrier_eV": 0.2, "interface_dipole_eV": 0.2}, "definitions": {"electron_barrier_eV": "The substrate's conduction edge less the Fermi level.", "hole_barrier_eV": "The Fermi level less the substrate's valence edge.", "work_of_separation_J_per_m2": "The energy to part the interface into two relaxed slabs, with the film still strained.", "shortest_distance_across_A": "The shortest distance between an atom of the substrate and one of the film.", "interface_dipole_eV": "How far joining raises the film's levels against the substrate's, from where a common vacuum level puts them.", "standard_errors": "Rough allowances for tied endings, a field in a slab, charge in r²SCAN's bands or a semimetal's gap on the k-mesh. They aren't statistical, and leave out the method's own error."}, "search": ["the learned potential PET-MAD, with D3's dispersion, relaxed 32 placings, and has a work of separation of 2.67 J/m² for this one", "ZnO ends, before relaxing and in one cell of its face, in Zn₂O₂, Zn₂O₂ at 1.6 Å", "LuMg ends, before relaxing and in one cell of its face, in LuMg, LuMg at 2.6 Å"], "other_endings": [], "bonding": "shortest distance across 1.99 Å (Mg–O, the film's atom first); contacts within 1.17 times their covalent radii and 0.7 Å of both atoms' shortest: Mg–O 6.9 per nm² at 1.99–2.11 Å, Lu–O 12.0 per nm² at 2.10–2.13 Å, Mg–Zn 1.7 per nm² at 2.50 Å, Lu–Zn 1.7 per nm² at 2.77 Å", "structure": {"cell_A": [[5.202, 0.0, 0.0], [0.0, 11.196, 0.0], [0.0, 0.0, 48.0]], "symbols": "Zn Zn O O Zn Zn O O Zn Zn O O Zn Zn O O Zn Zn O O Zn Zn O O Zn Zn O O Zn Zn O O Zn Zn O O Zn Zn O O Zn Zn O O Zn Zn O O Zn Zn O O Zn Zn O O Zn Zn O O Zn Zn O O Zn Zn O O Zn Zn O O Zn Zn O O Zn Zn O O Zn Zn O O Zn Zn O O Zn Zn O O Zn Zn O O Zn Zn O O Zn Zn O O Zn Zn O O Zn Zn O O Lu Mg Lu Mg Lu Mg Lu Mg Lu Mg Lu Mg Lu Mg Lu Mg Lu Mg Lu Mg Lu Mg Lu Mg Lu Mg Lu Mg Lu Mg", "substrate_atoms": 112, "positions_from_the_learned_potential_A": [[5.06, 0.71, 7.44], [2.47, 4.9, 7.45], [3.24, 0.98, 7.2], [0.64, 4.63, 7.2], [5.2, 3.69, 8.77], [2.6, 1.91, 8.77], [3.23, 3.76, 8.82], [0.63, 1.84, 8.82], [5.19, 0.92, 10.45], [2.59, 4.68, 10.45], [3.22, 0.95, 10.42], [0.62, 4.65, 10.42], [0.0, 3.73, 12.04], [2.6, 1.87, 12.04], [3.23, 3.73, 12.04], [0.63, 1.87, 12.04], [0.0, 0.93, 13.66], [2.6, 4.66, 13.66], [3.23, 0.93, 13.66], [0.63, 4.66, 13.66], [0.0, 3.73, 15.27], [2.6, 1.87, 15.27], [3.23, 3.73, 15.27], [0.63, 1.87, 15.27], [0.0, 0.93, 16.89], [2.6, 4.66, 16.89], [3.23, 0.93, 16.89], [0.63, 4.66, 16.89], [0.0, 3.73, 18.5], [2.6, 1.87, 18.5], [3.23, 3.73, 18.5], [0.63, 1.87, 18.5], [0.0, 0.93, 20.12], [2.6, 4.66, 20.12], [3.23, 0.93, 20.12], [0.63, 4.66, 20.12], [0.0, 3.73, 21.74], [2.6, 1.87, 21.74], [3.23, 3.73, 21.74], [0.63, 1.87, 21.74], [5.17, 0.93, 23.31], [2.58, 4.67, 23.28], [3.2, 0.96, 23.39], [0.62, 4.69, 23.38], [5.17, 3.75, 24.96], [2.49, 1.86, 24.98], [3.21, 3.7, 24.94], [0.53, 1.89, 24.94], [4.98, 0.96, 26.46], [2.51, 4.89, 26.21], [3.03, 0.98, 26.65], [0.65, 4.72, 26.58], [0.56, 3.95, 28.34], [1.91, 0.86, 28.35], [2.71, 3.77, 29.28], [0.23, 1.93, 28.12], [5.06, 6.31, 7.44], [2.47, 10.49, 7.45], [3.24, 6.58, 7.2], [0.64, 10.23, 7.2], [5.2, 9.29, 8.77], [2.6, 7.51, 8.77], [3.23, 9.36, 8.82], [0.63, 7.44, 8.82], [5.19, 6.51, 10.45], [2.59, 10.28, 10.45], [3.22, 6.55, 10.42], [0.62, 10.25, 10.42], [0.0, 9.33, 12.04], [2.6, 7.46, 12.04], [3.23, 9.33, 12.04], [0.63, 7.46, 12.04], [0.0, 6.53, 13.66], [2.6, 10.26, 13.66], [3.23, 6.53, 13.66], [0.63, 10.26, 13.66], [0.0, 9.33, 15.27], [2.6, 7.46, 15.27], [3.23, 9.33, 15.27], [0.63, 7.46, 15.27], [0.0, 6.53, 16.89], [2.6, 10.26, 16.89], [3.23, 6.53, 16.89], [0.63, 10.26, 16.89], [0.0, 9.33, 18.5], [2.6, 7.46, 18.5], [3.23, 9.33, 18.5], [0.63, 7.46, 18.5], [0.0, 6.53, 20.12], [2.6, 10.26, 20.12], [3.23, 6.53, 20.12], [0.63, 10.26, 20.12], [0.0, 9.33, 21.74], [2.6, 7.46, 21.74], [3.23, 9.33, 21.74], [0.63, 7.46, 21.74], [0.01, 6.57, 23.38], [2.59, 10.3, 23.29], [3.23, 6.52, 23.35], [0.62, 10.27, 23.35], [0.03, 9.33, 24.96], [2.57, 7.54, 24.87], [3.27, 9.35, 24.88], [0.6, 7.45, 25.1], [5.2, 6.6, 26.78], [2.7, 10.23, 26.48], [3.22, 6.6, 26.47], [0.71, 10.38, 26.5], [0.49, 9.69, 28.33], [2.8, 7.56, 28.12], [3.72, 9.4, 27.97], [4.7, 6.82, 28.75], [3.32, 1.92, 40.59], [0.72, 3.78, 40.8], [0.72, 1.91, 38.2], [3.33, 3.78, 38.07], [3.33, 1.92, 35.55], [0.73, 3.78, 35.55], [0.69, 1.92, 33.13], [3.35, 3.76, 32.95], [4.0, 2.15, 29.68], [1.29, 3.68, 30.73], [3.32, 5.65, 40.59], [0.72, 7.51, 40.8], [0.72, 5.65, 38.2], [3.33, 7.51, 38.07], [3.33, 5.65, 35.55], [0.73, 7.51, 35.55], [0.74, 5.68, 32.99], [3.33, 7.49, 32.72], [3.74, 5.49, 30.02], [0.89, 7.46, 30.06], [3.32, 9.38, 40.59], [0.72, 0.05, 40.8], [0.72, 9.38, 38.2], [3.33, 0.05, 38.07], [3.33, 9.38, 35.55], [0.73, 0.05, 35.55], [0.71, 9.33, 32.97], [3.31, 0.13, 32.77], [3.26, 9.59, 29.99], [0.92, 0.12, 30.67]], "relaxed_positions_A": [[5.06, 0.71, 7.44], [2.47, 4.9, 7.45], [3.24, 0.98, 7.2], [0.64, 4.63, 7.2], [5.2, 3.69, 8.77], [2.6, 1.91, 8.77], [3.23, 3.76, 8.82], [0.63, 1.84, 8.82], [5.19, 0.92, 10.45], [2.59, 4.68, 10.45], [3.22, 0.95, 10.42], [0.62, 4.65, 10.42], [0.0, 3.73, 12.04], [2.6, 1.87, 12.04], [3.23, 3.73, 12.04], [0.63, 1.87, 12.04], [0.0, 0.93, 13.66], [2.6, 4.66, 13.66], [3.23, 0.93, 13.66], [0.63, 4.66, 13.66], [0.0, 3.73, 15.27], [2.6, 1.87, 15.27], [3.23, 3.73, 15.27], [0.63, 1.87, 15.27], [0.0, 0.93, 16.89], [2.6, 4.66, 16.89], [3.23, 0.93, 16.89], [0.63, 4.66, 16.89], [0.0, 3.73, 18.5], [2.6, 1.87, 18.5], [3.23, 3.73, 18.5], [0.63, 1.87, 18.5], [0.0, 0.93, 20.12], [2.6, 4.66, 20.12], [3.23, 0.93, 20.12], [0.63, 4.66, 20.12], [0.0, 3.73, 21.74], [2.6, 1.87, 21.74], [3.23, 3.73, 21.74], [0.63, 1.87, 21.74], [5.22, 0.98, 23.35], [2.64, 4.67, 23.38], [3.25, 0.97, 23.37], [0.67, 4.66, 23.34], [5.27, 3.86, 25.03], [2.65, 1.97, 24.94], [3.3, 3.8, 25.03], [0.67, 1.95, 24.96], [5.27, 0.97, 26.48], [2.81, 4.6, 26.82], [3.27, 1.01, 26.59], [0.8, 4.84, 26.54], [-0.07, 4.49, 28.27], [1.2, 0.09, 28.89], [2.59, 2.94, 30.23], [0.25, 1.89, 28.41], [5.06, 6.31, 7.44], [2.47, 10.49, 7.45], [3.24, 6.58, 7.2], [0.64, 10.23, 7.2], [5.2, 9.29, 8.77], [2.6, 7.51, 8.77], [3.23, 9.36, 8.82], [0.63, 7.44, 8.82], [5.19, 6.51, 10.45], [2.59, 10.28, 10.45], [3.22, 6.55, 10.42], [0.62, 10.25, 10.42], [0.0, 9.33, 12.04], [2.6, 7.46, 12.04], [3.23, 9.33, 12.04], [0.63, 7.46, 12.04], [0.0, 6.53, 13.66], [2.6, 10.26, 13.66], [3.23, 6.53, 13.66], [0.63, 10.26, 13.66], [0.0, 9.33, 15.27], [2.6, 7.46, 15.27], [3.23, 9.33, 15.27], [0.63, 7.46, 15.27], [0.0, 6.53, 16.89], [2.6, 10.26, 16.89], [3.23, 6.53, 16.89], [0.63, 10.26, 16.89], [0.0, 9.33, 18.5], [2.6, 7.46, 18.5], [3.23, 9.33, 18.5], [0.63, 7.46, 18.5], [0.0, 6.53, 20.12], [2.6, 10.26, 20.12], [3.23, 6.53, 20.12], [0.63, 10.26, 20.12], [0.0, 9.33, 21.74], [2.6, 7.46, 21.74], [3.23, 9.33, 21.74], [0.63, 7.46, 21.74], [0.04, 6.52, 23.35], [2.62, 10.3, 23.33], [3.28, 6.53, 23.31], [0.65, 10.31, 23.33], [0.05, 9.37, 24.95], [2.69, 7.48, 24.89], [3.28, 9.38, 24.94], [0.71, 7.53, 24.9], [5.35, 6.75, 26.63], [2.7, 10.31, 26.56], [3.4, 6.53, 26.47], [0.69, 10.32, 26.6], [0.15, 9.03, 28.18], [2.28, 7.42, 27.75], [3.36, 9.15, 27.98], [3.28, 7.02, 29.61], [2.94, 1.12, 40.72], [0.33, 2.99, 40.94], [0.34, 1.12, 38.34], [2.94, 2.99, 38.21], [2.94, 1.12, 35.68], [0.34, 2.99, 35.68], [0.35, 1.16, 33.35], [3.03, 2.69, 32.24], [3.34, 2.0, 28.47], [0.65, 2.55, 30.37], [2.94, 4.85, 40.72], [0.33, 6.72, 40.94], [0.34, 4.85, 38.34], [2.94, 6.72, 38.21], [2.94, 4.85, 35.68], [0.34, 6.72, 35.68], [0.33, 4.81, 33.01], [2.93, 6.75, 32.91], [2.74, 5.04, 30.04], [-0.03, 6.98, 30.35], [2.94, 8.59, 40.72], [0.33, -0.74, 40.94], [0.34, 8.59, 38.34], [2.94, -0.74, 38.21], [2.94, 8.59, 35.68], [0.34, -0.74, 35.68], [0.33, 8.54, 33.2], [2.89, -0.71, 32.94], [2.7, 9.02, 29.98], [0.03, -0.67, 30.97]], "largest_force_eV_per_A": 0.026}, "notes_on_the_results": {"warnings": ["The Fermi level has reached r²SCAN's own conduction band, whose carriers hold it back, so the barriers are less sure. The edges are read just behind the relaxed atoms.", "A negative barrier's size isn't reliable, since the edges were corrected after the charge had settled, and the k-mesh misses the band's extremum. It means that there is little or no barrier, and that the other is about the gap.", "The joined cell has rearranged, moving an atom of O in ZnO by 2.9 Å and an atom of Lu in LuMg by 2.2 Å, and another search could end elsewhere.", "The crystals have begun to react or mix, and the values include that. These atoms have lost at least half of their shortest bonds to their own crystal, and are bonded to the other: 1 Zn of ZnO (from O to Mg) and 2 O of ZnO (from Zn to Mg).", "The 4f electrons of Lu are held in the core, as for a trivalent atom. The earlier builds, which ran the first relaxations and any first HSE06 run, had pslibrary's PAW files with an added f projector that was set by agreement with VASP."]}, "run_times": ["structure search with the learned potential PET-MAD and D3 (142 atoms): 299 s on 16 vCPUs (AMD EPYC).", "r²SCAN+rVV10 potentials and edges of a bulk crystal in our DFT code (4 atoms): 4 s on 16 vCPUs (AMD EPYC).", "HSE06 band edges of a bulk crystal in our DFT code (4 atoms): 13 s on 16 vCPUs (Intel Xeon).", "r²SCAN+rVV10 relaxation of a slab in our DFT code, 4 runs (30 to 142 atoms): 64 to 4,469 s each on 16 vCPUs (AMD EPYC, Intel Xeon).", "r²SCAN+rVV10 single point of a slab in our DFT code, 2 runs (30 to 142 atoms): 109 to 1,258 s each on 16 vCPUs (AMD EPYC, Intel Xeon).", "r²SCAN+rVV10 relaxation of a slab in our DFT code (112 atoms): 77 s on 16 vCPUs (AMD EPYC).", "r²SCAN+rVV10 single point of a slab in our DFT code (112 atoms): 160 s on 16 vCPUs (Intel Xeon).", "r²SCAN+rVV10 single point of a slab in our DFT code (142 atoms): 277 s on 32 vCPUs (Intel Xeon).", "r²SCAN+rVV10 single point of a slab in our DFT code (112 atoms): 153 s on 16 vCPUs (Intel Xeon).", "r²SCAN+rVV10 single point of a slab in our DFT code (30 atoms): 68 s on 8 vCPUs (AMD EPYC).", "potentials and band edges of a bulk crystal in our DFT code, in r²SCAN+rVV10 (4 atoms): 6 s on 16 vCPUs (Intel Xeon).", "HSE06 band edges of ZnO, at listed points and over the zone, in our DFT code (4 atoms): 9 s on 16 vCPUs (AMD EPYC)."]}